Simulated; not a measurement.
{"title": "Diffusion of Ar through Mo, as an interstitial", "series": ["Ar in elemental metals, between the sites", "Light impurities in Mo, between the sites"], "method": "Plane-wave PAW DFT in VASP 6.6.1, in a neutral periodic cell of the ideal crystal, of fixed size, with no spin–orbit coupling. The supercells have no spin, though PBEsol tested the guest's main structures for a moment. The learned potentials PET-OMat-S 1.0 and PET-MAD-S 1.6 proposed structures and shaped the optimiser's steps, and give none of the values. r²SCAN relaxed them with quicker settings: a coarse 2×2×2 k-mesh, a smearing of 0.2 eV, a cutoff of 400 eV, and softer PAW datasets, some with fewer semicore shells. Those also gave the guest's force constants, by central differences with the host held still. Its final energies are single points at 500 eV, with the recommended or harder datasets, on a 5×5×5 mesh in the coarse mesh's density (Harris's energy), extrapolated from a smearing of 0.1 eV to none. For those each structure was given any symmetry that it had within 0.1 Å, and stretched to those datasets' lattice, which was relaxed at 800 eV. r²SCAN+rVV10, PBEsol and RPBE gave single points at those structures on the coarse mesh, stretched to each one's own lattice (for r²SCAN+rVV10 only to first order, by the pressure), and take r²SCAN's correction for the mesh and its force constants. Each relaxed its own gases and elements.", "search": "Between them the potentials found 5 forms and tried 55 paths. r²SCAN's runs on those that could matter numbered 6 for single points, 2 for relaxations and 2 for searches for saddles. Each new saddle that converged was followed down to its ends. Twenty random cases were searched again, harder and from another seed but with the same potentials. They gave no path that was over 0.02 eV (1%) lower. The guest may push out a host atom that stays near, but the crystal has no other defect. In a real film, grain boundaries are often much faster than the lattice.", "definitions": "A migration barrier is the highest saddle of the lowest path found on which the guest can travel without end in those directions, over its lowest form. Directions are on the conventional cell's three axes. The diffusivity is a lone interstitial's, from harmonic transition-state theory for each hop found, summed over the crystal's network of them. It counts only the guest's own vibrations, and leaves out the host's, tunnelling, recrossing, expansion, melting and changes of phase. The theory fails where a barrier is under a few kT, and an error of 0.1 eV is 0.75 decades at 400 °C. The activation energy and D₀ are those of the tangent to ln D against 1/kT. The permeability is the interstitials' steady flux times a film's thickness, with 1 bar of each named gas on one side and no guest on the other. It assumes a dilute solution, surfaces in equilibrium with the gases, and that no compound of the guest forms, so under a reactive gas it's only a coefficient, to be scaled down to the guest's real activity. A relaxation volume is the defect's swelling of the crystal at a fixed shape: the rise in the cell's pressure times its volume, over the bulk modulus for an even scaling of the perfect crystal. A free crystal's can differ much where the crystal is anisotropic or its atoms shift under pressure, and a small one even in sign. The strain energy is roughly what the even swelling would release, and hasn't been taken off.", "known_errors": "We found no sound measurement for this sort of guest and host, so these values are unchecked. In tests, a still finer mesh moved barriers by up to 0.04 eV (3%) in eight cases, harder datasets at 600 eV by up to 0.01 eV (1%) in six, and a self-consistent density by as much in five. The fine mesh's own correction can be 0.2 eV (about 10%), so the path that the coarse one chose may not be quite the lowest. The cell's size wasn't tested. Relaxation volumes come from the coarse mesh, and were up to 12% off for five interstitials, and probably about 20% for copper's vacancy, though one doubtful test gave 50%. A hop that seemed to lie well under the highest had only one single point, which can miss its top.", "host": {"name": "Mo", "structure": "body-centred cubic", "space_group": "Im-3m (229)", "r²SCAN lattice constants, Å": [3.156, 3.156, 3.156], "r²SCAN bulk modulus, under a uniform stretch with no relaxation, GPa": 270, "supercell": "108 sites, about 13 Å or more from their images"}, "traps": "In r²SCAN, a vacancy binds this guest by 7.48 eV. With vacancies in equilibrium, r²SCAN has only about 10^-33 of the guests as interstitials at 400 °C. So a measured diffusivity would be that much lower, unless the guest moves faster with vacancies, which wasn't calculated. Such traps lower the effective diffusivity, but not the steady permeation by interstitials.", "values": {"migration barrier in all three dimensions, eV": {"static": {"r²SCAN": 0.2, "r²SCAN+rVV10": 0.19, "PBEsol": 0.16, "RPBE": 0.18}, "with zero-point energies": {"r²SCAN": 0.18, "r²SCAN+rVV10": 0.17, "PBEsol": 0.14, "RPBE": 0.16}}, "agreement": "r²SCAN, r²SCAN+rVV10, PBEsol and RPBE put the lowest static barrier from 0.16 to 0.20 eV, a spread of 20% of r²SCAN's value.", "diffusivity": {"log₁₀ D, with D in m²/s": {"100 °C": {"r²SCAN": -9.8, "r²SCAN+rVV10": -9.7, "PBEsol": -9.3, "RPBE": -9.5}, "400 °C": {"r²SCAN": -8.6, "r²SCAN+rVV10": -8.6, "PBEsol": -8.3, "RPBE": -8.5}, "800 °C": {"r²SCAN": -8.1, "r²SCAN+rVV10": -8.0, "PBEsol": -7.9, "RPBE": -8.0}}, "activation energy at 400 °C, eV": {"r²SCAN": 0.19, "r²SCAN+rVV10": 0.19, "PBEsol": 0.16, "RPBE": 0.17}, "log₁₀ D₀ at 400 °C, with D₀ in m²/s": {"r²SCAN": -7.2, "r²SCAN+rVV10": -7.2, "PBEsol": -7.2, "RPBE": -7.2}}, "log₁₀ of the permeability, in atoms m⁻¹ s⁻¹": {"under Ar": {"100 °C": {"r²SCAN": -161.9, "r²SCAN+rVV10": -160.8, "PBEsol": -152.4, "RPBE": -161.6}, "400 °C": {"r²SCAN": -83.0, "r²SCAN+rVV10": -82.4, "PBEsol": -77.8, "RPBE": -82.9}, "800 °C": {"r²SCAN": -46.4, "r²SCAN+rVV10": -46.1, "PBEsol": -43.1, "RPBE": -46.3}}}}, "the lowest form, in r²SCAN": {"form": "The guest lies 1.76 Å from the nearest site, which is one of Mo.", "guest's nearest atoms' distances, Å": {"Mo": [2.21, 2.21, 2.21, 2.21]}, "guest's Bader charge, e": -0.52, "guest's Bader volume, Å³": 12.0, "quanta of the guest's vibrations, meV": [38, 51, 51], "relaxation volume, Å³": 21.9, "strain energy of the fixed cell, eV": 0.24, "atoms around the guest (x y z from it, Å)": "Mo 0.00 -1.97 -1.01; Mo -1.97 0.00 1.01; Mo 0.00 1.97 -1.01; Mo 1.97 0.00 1.01; Mo 0.00 1.61 2.42; Mo 0.00 -1.61 2.42; Mo 1.61 0.00 -2.42; Mo -1.61 0.00 -2.42"}, "the highest saddle for travel in all three dimensions, in r²SCAN": {"on a hop in which": "the guest moves 1.12 Å", "form": "The guest lies 1.6 Å from the nearest site, which is one of Mo.", "guest's nearest atoms' distances, Å": {"Mo": [2.19, 2.19, 2.2, 2.47, 2.47]}, "guest's Bader charge, e": -0.53, "guest's Bader volume, Å³": 12.1, "quanta of the guest's vibrations across the path, meV": [50, 55], "relaxation volume, Å³": 21.5, "strain energy of the fixed cell, eV": 0.23, "atoms around the guest (x y z from it, Å)": "Mo -2.03 -0.58 0.58; Mo 2.03 -0.58 0.58; Mo 0.00 1.56 -1.56; Mo 0.00 -2.17 -1.16; Mo 0.00 1.16 2.17; Mo 0.00 -2.08 2.08; Mo 1.60 -0.45 -2.73; Mo 1.60 2.73 0.45; Mo -1.60 -0.45 -2.73; Mo -1.60 2.73 0.45"}, "path": {"about": "These hops can be repeated without end, with any steps between forms that differ by under 0.35 Å, which are taken to have no barrier and aren't listed. Energies here are r²SCAN's with the quicker settings, which can be 0.1 eV or more off, over form A, which is the lowest. A form with no energy wasn't fully relaxed in DFT, and its shape may be a learned potential's.", "forms": {"A": {"energy, eV": 0.0, "form": "The guest lies 1.76 Å from the nearest site, which is one of Mo.", "guest's nearest atoms' distances, Å": {"Mo": [2.21, 2.21, 2.21, 2.21]}}}, "hops": [{"from": "A", "to": "A", "in which": "the guest moves 1.12 Å", "top, eV": 0.17}]}, "run_times": ["a perfect crystal, relaxed in r²SCAN in VASP, 3 runs (1 atoms): 62 to 124 s each on 32 vCPUs (AMD EPYC).", "a perfect crystal, relaxed in PBEsol in VASP, 2 runs (1 atoms): 40 to 48 s each on 32 vCPUs (AMD EPYC).", "a perfect crystal, relaxed in RPBE in VASP, 2 runs (1 atoms): 36 to 49 s each on 32 vCPUs (AMD EPYC).", "a perfect crystal, relaxed in r²SCAN+rVV10 in VASP, 2 runs (1 atoms): 50 to 160 s each on 32 vCPUs (AMD EPYC).", "a reference gas, relaxed in r²SCAN in VASP, with its vibrations (1 atoms): 55 s on 16 vCPUs (AMD EPYC).", "a reference gas, relaxed in PBEsol in VASP, with its vibrations (1 atoms): 25 s on 16 vCPUs (Intel Xeon).", "a reference gas, relaxed in RPBE in VASP, with its vibrations (1 atoms): 31 s on 16 vCPUs (AMD EPYC).", "a reference gas, relaxed in r²SCAN+rVV10 in VASP, with its vibrations (1 atoms): 80 s on 16 vCPUs (Intel Xeon).", "single points in r²SCAN and r²SCAN+rVV10 in VASP, with Bader charges by critic2, and r²SCAN's levels on the fine mesh, 3 runs (108 to 109 atoms): 5,588 to 9,388 s each on 32 vCPUs (AMD EPYC).", "a PBEsol single point in VASP, on the coarse mesh, 3 runs (108 to 109 atoms): 1,063 to 1,801 s each on 16 vCPUs (AMD EPYC).", "a RPBE single point in VASP, on the coarse mesh, 3 runs (108 to 109 atoms): 1,213 to 1,803 s each on 16 vCPUs (AMD EPYC, Intel Xeon).", "a search for forms and paths with the learned potential PET-OMat-S 1.0, which only proposes structures (109 atoms): 1,615 s on 8 vCPUs (AMD EPYC).", "a search for forms and paths with the learned potential PET-MAD-S 1.6, which only proposes structures (109 atoms): 868 s on 8 vCPUs (AMD EPYC).", "the choice of the next runs, with any further paths from the learned potential PET-OMat-S 1.0, 4 runs: 2 to 74 s each on 4 vCPUs (AMD EPYC, Intel Xeon).", "a r²SCAN single point in VASP, to screen a proposed structure, 6 runs (109 atoms): 1,099 to 1,894 s each on 16 vCPUs (AMD EPYC, Intel Xeon).", "a r²SCAN relaxation in VASP, with the guest's force constants, 2 runs (109 atoms): 7,880 to 12,376 s each on 32 vCPUs (AMD EPYC).", "a r²SCAN search for a saddle in VASP, with the guest's force constants and a descent to its ends, 2 runs (109 atoms): 8,465 to 16,177 s each on 32 vCPUs (AMD EPYC).", "PBEsol single points in VASP, with and without spin, 2 runs (109 atoms): 2,664 to 3,083 s each on 16 vCPUs (AMD EPYC, Intel Xeon)."]}